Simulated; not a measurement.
{"formula": "SrSnSi3O9", "space_group": "P-6c2", "property": "orbital make-up of the electronic states", "method": {"name": "r²SCAN, with Löwdin's projections of the states", "program": "our DFT code", "known_error": "In our tests on 61 crystals, our DFT code and VASP agreed within 0.05 eV on a centre and 1 point on a share nine times in ten, but another choice of orbitals often changes a share by 10 to 60% of itself, and typically moves a centre by 0.1 eV, or by 0.3 for an early metal's d and 0.7 for a metal's p."}, "notes": ["Our DFT code projects the states on free atoms' orbitals, made orthogonal by Löwdin's method, and our own script averages over energy, so counts and shares are approximate.", "A shell's centre is the mean energy of the middle 80% of its filled states, over all its element's atoms, and its marks are the means around their 10% and 90% points. Its count includes its share of the bonds, so a formally empty shell has one too.", "What a shell has below the lowest energy that is counted, as in the 2s bands of N, O and F, is left out, so its count can be short.", "Energies are from the valence-band top, and states are counted down to −12 eV, or −17 for Sn 5s. A shell may have gaps between its marks, so its centre is a mean and needn't be a level. Weight in a distant band can pull a mark far out, and the centre too.", "The shares of the highest filled and the lowest empty state are means over any states that are degenerate with them. Those within 0.3 eV can differ, since a flatter band nearby can outweigh that state.", "The empty d shell of Sr is projected on for the shares, and not for the counts.", "The d shell of Sr is wide enough to take in part of the neighbours' states, so its weight in the filled states can be too high.", "These states are calculated without spin–orbit coupling, which would split Sn 5p.", "The remaining notes are on the crystal's structure and ground state.", "The gap in r²SCAN is typically 20 to 30% too narrow, by our tests."], "caution": "Some of these results are doubtful; see the notes after them.", "structure": {"cell": {"a": 6.614, "c": 9.902}, "sites": [["Sr", "2a", 0, 0, 0], ["Sn", "2c", "1/3", "2/3", 0], ["Si", "6k", 0.4379, 0.0497, 0.25], ["O", "6k", 0.4157, 0.2852, 0.25], ["O", "12l", 0.0873, 0.3969, 0.1135]], "relaxed_in": "r²SCAN", "starting_structure": "a guess, made by putting other elements into another crystal's structure, and relaxing or resizing it with learned potentials"}, "values": {"filled_shells": {"Sn 5s": {"electrons_per_atom": 0.6, "centre_eV": -6.95, "lower_mark_eV": -8.3, "upper_mark_eV": -4.6}, "Sn 5p": {"electrons_per_atom": 0.9, "centre_eV": -4.28, "lower_mark_eV": -6.0, "upper_mark_eV": -2.3}, "Si 3p": {"electrons_per_atom": 0.9, "centre_eV": -4.29, "lower_mark_eV": -6.6, "upper_mark_eV": -1.9}, "O 2p": {"electrons_per_atom": 5.2, "centre_eV": -2.53, "lower_mark_eV": -6.1, "upper_mark_eV": -0.6}}, "shares_within_0.3_eV_of_the_valence_band_top_percent": {"O 2p": 98, "the rest": 1}, "shares_within_0.3_eV_of_the_conduction_band_bottom_percent": {"Sn 5s": 22, "Sr 4d": 8, "O 2p": 8, "Si 3p": 1, "the rest": 60}, "shares_of_the_highest_filled_state_percent": {"O 2p": 99, "the rest": 1}, "shares_of_the_lowest_empty_state_percent": {"Sn 5s": 21, "Sr 4d": 7, "O 2p": 6, "Si 3p": 1, "the rest": 66}}, "ground_state": {"method": "r²SCAN", "program": "our DFT code", "energy_above_hull_meV_per_atom": 0, "magnetic_order": "none"}, "notes_on_the_results": {"notes": ["The rest of the states lies in shells that aren't named, such as most elements' outer s, or in no orbital, as between the atoms. At the conduction-band bottom it is so large that the named shells are a poor description. Most metals' empty p shells aren't projected on, so their neighbours' counts and shares take in part of that weight."]}, "run_times": {"this_property": ["Our DFT code, r²SCAN single point with density of states, 2 runs (28 atoms, 75 k-points, 600-point k-mesh for the density of states): 33 to 39 s each on 16 vCPUs (AMD EPYC).", "Of these, the runs added for the analysis of the shells (methods run: r²SCAN) used 8.8 vCPU-minutes.", "Of these, the runs added for the analysis of the band edges (methods run: r²SCAN) used 10 vCPU-minutes.", "A calculation may also rest on runs that weren't added for it."]}}